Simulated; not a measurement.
{"series": "Grain boundaries in CoAl (CsCl type): symmetric tilt about [1-10]", "what_changes": "the tilt angle, which is 0° on (001)", "about": "These values are gathered from the members' own records, and the series may have further members that aren't given here. A pair of members is compared in the methods that have both. The methods disagree on it if two put it in opposite orders, each by more than any stated margin, and it's otherwise too close to tell if one is within that margin. Signs are counted likewise. A percentage is null where the mean size is within the margin. Agreement between methods doesn't show that they're right.", "quantities": [{"quantity": "the boundary's energy, in J/m²"}, {"quantity": "the work of separation, in J/m²"}, {"quantity": "the excess volume, in Å³/Å²", "methods_and_checks": ["DFT at 0 K in the DFT code, on the lowest form that a search with potentials found, but for any that was set aside. The boundary has the crystal's own composition. The parted faces keep the boundary's repeat, with no larger reconstruction, and may keep part of the boundary. A larger repeat or a further search may find a weaker cut. Our energies of conducting compounds' boundaries have no lab check, as we found no usable measurement."]}]}